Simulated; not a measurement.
{"series": "Diffusion of Pt along grain boundaries of Cu (fcc)", "what_changes": "the boundary", "about": "These values are gathered from the members' own records, and the series may have further members that aren't given here. A pair of members is compared in the methods that have both. The methods disagree on it if two put it in opposite orders, each by more than any stated margin, and it's otherwise too close to tell if one is within that margin. Signs are counted likewise. A percentage is null where the mean size is within the margin. Agreement between methods doesn't show that they're right.", "quantities": [{"quantity": "activation energy in the easiest direction, in eV", "methods_and_checks": ["r²SCAN forms and saddles in the DFT code, from a learned potential's search, with the other methods as single points on those structures, scaled to their own lattices. They're at 0 K, with one defect in a small periodic cell. Each activation energy counts from the lowest state in its own cell, so a boundary that binds the mover can have a higher one than the crystal and still carry more. H, B, C, N and O were made to travel only as interstitials. This sort missed its lab check, of activation energies in metals. Differences between guests in one metal were off by 0.41 eV, or 148% of their measured size. Differences between metals' self-diffusion were off by 0.50 eV, or 54% of their measured size. Most guests' measurements are of the triple product, which includes segregation, and were compared with the route's top over the guest in the perfect crystal. The median of three of our higher-energy boundaries stood for a polycrystal. Each was taken in its easiest direction, though a real polycrystal needs the harder ones too."], "members": [{"member": "Σ3 (111)[1-10] symmetric tilt boundary", "r²SCAN": 2.23, "PBEsol": 2.35, "RPBE": 1.99}, {"member": "Σ11 (113)[1-10] symmetric tilt boundary", "r²SCAN": 1.5, "PBEsol": 1.61, "RPBE": 1.31}, {"member": "Σ3 (112)[1-10] symmetric tilt boundary", "note": "For Pt in place of Cu, with one Cu vacancy, at the boundary: in this narrow cell it can travel through its periodic image, by a closed row of displaced atoms or by leaving a part of itself behind, which is no lone defect's route. Such forms, and the hops whose proposed paths do so, were set aside. For Pt as an interstitial, or on a site beside an interstitial Cu atom, at the boundary: in its lowest form the two sides have sheared by 0.6 Å, which one defect couldn't do to a wide boundary, so its energy depends on the cell's coverage.", "r²SCAN": 1.38, "PBEsol": 1.49, "RPBE": 1.2}, {"member": "Σ9 (221)[1-10] symmetric tilt boundary", "r²SCAN": 1.12, "PBEsol": 1.17, "RPBE": 0.93}, {"member": "Σ5 (310)[001] symmetric tilt boundary", "r²SCAN": 1.39, "PBEsol": 1.41, "RPBE": 1.07}, {"member": "Σ5 (210)[001] symmetric tilt boundary", "r²SCAN": 1.27, "PBEsol": 1.27, "RPBE": 0.98}], "agreement": {"margin": 0.05, "all methods": {"on_each_member's_sign": {"agree": 6, "disagree": 0}, "on_each_pair's_order": {"agree": 13, "disagree": 0, "too_close_to_tell": 2}}, "PBEsol against r²SCAN": {"on_each_member's_sign": {"agree": 6, "disagree": 0}, "on_each_pair's_order": {"agree": 14, "disagree": 0, "too_close_to_tell": 1}, "mean_difference": 0.0683, "mean_absolute_difference_as_percent_of_the_mean_size": 4.6, "mean_absolute_difference_in_changes_between_members_as_percent_of_their_mean_size": 14.9}, "RPBE against r²SCAN": {"on_each_member's_sign": {"agree": 6, "disagree": 0}, "on_each_pair's_order": {"agree": 13, "disagree": 0, "too_close_to_tell": 2}, "mean_difference": -0.235, "mean_absolute_difference_as_percent_of_the_mean_size": 15.9, "mean_absolute_difference_in_changes_between_members_as_percent_of_their_mean_size": 16.8}}}, {"quantity": "segregation energy of the lowest state, in eV (negative where it's bound)", "methods_and_checks": ["r²SCAN forms and saddles in the DFT code, from a learned potential's search, with the other methods as single points on those structures, scaled to their own lattices. They're at 0 K, with one defect in a small periodic cell. Each activation energy counts from the lowest state in its own cell, so a boundary that binds the mover can have a higher one than the crystal and still carry more. H, B, C, N and O were made to travel only as interstitials. This sort missed its lab check, of activation energies in metals. Differences between guests in one metal were off by 0.41 eV, or 148% of their measured size. Differences between metals' self-diffusion were off by 0.50 eV, or 54% of their measured size. Most guests' measurements are of the triple product, which includes segregation, and were compared with the route's top over the guest in the perfect crystal. The median of three of our higher-energy boundaries stood for a polycrystal. Each was taken in its easiest direction, though a real polycrystal needs the harder ones too."], "members": [{"member": "Σ3 (111)[1-10] symmetric tilt boundary", "r²SCAN": 0.01, "PBEsol": 0.02, "RPBE": 0.01}, {"member": "Σ11 (113)[1-10] symmetric tilt boundary", "r²SCAN": -0.14, "PBEsol": -0.13, "RPBE": -0.09}, {"member": "Σ3 (112)[1-10] symmetric tilt boundary", "note": "For Pt in place of Cu, with one Cu vacancy, at the boundary: in this narrow cell it can travel through its periodic image, by a closed row of displaced atoms or by leaving a part of itself behind, which is no lone defect's route. Such forms, and the hops whose proposed paths do so, were set aside. For Pt as an interstitial, or on a site beside an interstitial Cu atom, at the boundary: in its lowest form the two sides have sheared by 0.6 Å, which one defect couldn't do to a wide boundary, so its energy depends on the cell's coverage.", "r²SCAN": -0.13, "PBEsol": -0.13, "RPBE": -0.08}, {"member": "Σ9 (221)[1-10] symmetric tilt boundary", "r²SCAN": -0.12, "PBEsol": -0.1, "RPBE": -0.06}, {"member": "Σ5 (310)[001] symmetric tilt boundary", "r²SCAN": -0.37, "PBEsol": -0.37, "RPBE": -0.2}, {"member": "Σ5 (210)[001] symmetric tilt boundary", "r²SCAN": -0.35, "PBEsol": -0.33, "RPBE": -0.21}], "agreement": {"margin": 0.05, "all methods": {"on_each_member's_sign": {"agree": 5, "disagree": 0, "too_close_to_tell": 1}, "on_each_pair's_order": {"agree": 11, "disagree": 0, "too_close_to_tell": 4}}, "PBEsol against r²SCAN": {"on_each_member's_sign": {"agree": 5, "disagree": 0, "too_close_to_tell": 1}, "on_each_pair's_order": {"agree": 11, "disagree": 0, "too_close_to_tell": 4}, "mean_difference": 0.01, "mean_absolute_difference_as_percent_of_the_mean_size": 5.4, "mean_absolute_difference_in_changes_between_members_as_percent_of_their_mean_size": 6.2}, "RPBE against r²SCAN": {"on_each_member's_sign": {"agree": 5, "disagree": 0, "too_close_to_tell": 1}, "on_each_pair's_order": {"agree": 11, "disagree": 0, "too_close_to_tell": 4}, "mean_difference": 0.0783, "mean_absolute_difference_as_percent_of_the_mean_size": 42.0, "mean_absolute_difference_in_changes_between_members_as_percent_of_their_mean_size": 43.5}}}, {"quantity": "activation energy in the easiest direction less the perfect crystal's, in eV", "methods_and_checks": ["r²SCAN forms and saddles in the DFT code, from a learned potential's search, with the other methods as single points on those structures, scaled to their own lattices. They're at 0 K, with one defect in a small periodic cell. Each activation energy counts from the lowest state in its own cell, so a boundary that binds the mover can have a higher one than the crystal and still carry more. H, B, C, N and O were made to travel only as interstitials. This sort missed its lab check, of activation energies in metals. Differences between guests in one metal were off by 0.41 eV, or 148% of their measured size. Differences between metals' self-diffusion were off by 0.50 eV, or 54% of their measured size. Most guests' measurements are of the triple product, which includes segregation, and were compared with the route's top over the guest in the perfect crystal. The median of three of our higher-energy boundaries stood for a polycrystal. Each was taken in its easiest direction, though a real polycrystal needs the harder ones too."], "members": [{"member": "Σ3 (111)[1-10] symmetric tilt boundary", "r²SCAN": -0.08, "PBEsol": -0.08, "RPBE": -0.06}, {"member": "Σ11 (113)[1-10] symmetric tilt boundary", "r²SCAN": -0.81, "PBEsol": -0.82, "RPBE": -0.74}, {"member": "Σ3 (112)[1-10] symmetric tilt boundary", "note": "For Pt in place of Cu, with one Cu vacancy, at the boundary: in this narrow cell it can travel through its periodic image, by a closed row of displaced atoms or by leaving a part of itself behind, which is no lone defect's route. Such forms, and the hops whose proposed paths do so, were set aside. For Pt as an interstitial, or on a site beside an interstitial Cu atom, at the boundary: in its lowest form the two sides have sheared by 0.6 Å, which one defect couldn't do to a wide boundary, so its energy depends on the cell's coverage.", "r²SCAN": -0.93, "PBEsol": -0.93, "RPBE": -0.85}, {"member": "Σ9 (221)[1-10] symmetric tilt boundary", "r²SCAN": -1.19, "PBEsol": -1.26, "RPBE": -1.12}, {"member": "Σ5 (310)[001] symmetric tilt boundary", "r²SCAN": -0.92, "PBEsol": -1.01, "RPBE": -0.98}, {"member": "Σ5 (210)[001] symmetric tilt boundary", "r²SCAN": -1.04, "PBEsol": -1.15, "RPBE": -1.07}], "agreement": {"margin": 0.05, "all methods": {"on_each_member's_sign": {"agree": 6, "disagree": 0}, "on_each_pair's_order": {"agree": 13, "disagree": 0, "too_close_to_tell": 2}}, "PBEsol against r²SCAN": {"on_each_member's_sign": {"agree": 6, "disagree": 0}, "on_each_pair's_order": {"agree": 14, "disagree": 0, "too_close_to_tell": 1}, "mean_difference": -0.0467, "mean_absolute_difference_as_percent_of_the_mean_size": 5.6, "mean_absolute_difference_in_changes_between_members_as_percent_of_their_mean_size": 14.1}, "RPBE against r²SCAN": {"on_each_member's_sign": {"agree": 6, "disagree": 0}, "on_each_pair's_order": {"agree": 13, "disagree": 0, "too_close_to_tell": 2}, "mean_difference": 0.025, "mean_absolute_difference_as_percent_of_the_mean_size": 6.6, "mean_absolute_difference_in_changes_between_members_as_percent_of_their_mean_size": 16.8}}}, {"quantity": "activation energy of that mover's dilute flux in the easiest direction less the perfect crystal's, in eV (with the segregation energy counted)", "methods_and_checks": ["r²SCAN forms and saddles in the DFT code, from a learned potential's search, with the other methods as single points on those structures, scaled to their own lattices. They're at 0 K, with one defect in a small periodic cell. Each activation energy counts from the lowest state in its own cell, so a boundary that binds the mover can have a higher one than the crystal and still carry more. H, B, C, N and O were made to travel only as interstitials. This sort missed its lab check, of activation energies in metals. Differences between guests in one metal were off by 0.41 eV, or 148% of their measured size. Differences between metals' self-diffusion were off by 0.50 eV, or 54% of their measured size. Most guests' measurements are of the triple product, which includes segregation, and were compared with the route's top over the guest in the perfect crystal. The median of three of our higher-energy boundaries stood for a polycrystal. Each was taken in its easiest direction, though a real polycrystal needs the harder ones too."], "members": [{"member": "Σ3 (111)[1-10] symmetric tilt boundary", "r²SCAN": -0.06, "PBEsol": -0.06, "RPBE": -0.06}, {"member": "Σ11 (113)[1-10] symmetric tilt boundary", "r²SCAN": -0.95, "PBEsol": -0.95, "RPBE": -0.82}, {"member": "Σ3 (112)[1-10] symmetric tilt boundary", "note": "For Pt in place of Cu, with one Cu vacancy, at the boundary: in this narrow cell it can travel through its periodic image, by a closed row of displaced atoms or by leaving a part of itself behind, which is no lone defect's route. Such forms, and the hops whose proposed paths do so, were set aside. For Pt as an interstitial, or on a site beside an interstitial Cu atom, at the boundary: in its lowest form the two sides have sheared by 0.6 Å, which one defect couldn't do to a wide boundary, so its energy depends on the cell's coverage.", "r²SCAN": -1.07, "PBEsol": -1.07, "RPBE": -0.93}, {"member": "Σ9 (221)[1-10] symmetric tilt boundary", "r²SCAN": -1.31, "PBEsol": -1.36, "RPBE": -1.18}, {"member": "Σ5 (310)[001] symmetric tilt boundary", "r²SCAN": -1.29, "PBEsol": -1.39, "RPBE": -1.18}, {"member": "Σ5 (210)[001] symmetric tilt boundary", "r²SCAN": -1.39, "PBEsol": -1.48, "RPBE": -1.28}], "agreement": {"margin": 0.05, "all methods": {"on_each_member's_sign": {"agree": 6, "disagree": 0}, "on_each_pair's_order": {"agree": 14, "disagree": 0, "too_close_to_tell": 1}}, "PBEsol against r²SCAN": {"on_each_member's_sign": {"agree": 6, "disagree": 0}, "on_each_pair's_order": {"agree": 14, "disagree": 0, "too_close_to_tell": 1}, "mean_difference": -0.04, "mean_absolute_difference_as_percent_of_the_mean_size": 4.0, "mean_absolute_difference_in_changes_between_members_as_percent_of_their_mean_size": 10.3}, "RPBE against r²SCAN": {"on_each_member's_sign": {"agree": 6, "disagree": 0}, "on_each_pair's_order": {"agree": 14, "disagree": 0, "too_close_to_tell": 1}, "mean_difference": 0.103, "mean_absolute_difference_as_percent_of_the_mean_size": 10.2, "mean_absolute_difference_in_changes_between_members_as_percent_of_their_mean_size": 9.8}}}]}